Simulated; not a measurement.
{"capacitor": "A film of polar (Pca2₁) Hf₀.₅Zr₀.₅O₂ (001), 8 cation planes thick, at the polar bulk's lattice, between W(110) electrodes, polarised upwards, with one added O atom between cation planes 3 and 4", "model": "It's a periodic stack at 0 K, which starts as one domain with abrupt, coherent interfaces, though the search may move their outermost anions. One slab of the electrode joins the film's top to the next image's bottom, which shorts the capacitor. The cell's area is 79.2 Å², each plane has 6 of the film's cations, and the electrodes are strained onto it. The alloy is one ordered arrangement, with the same composition in every layer, so its gap can differ from a random alloy's. Unless a change is named, the film starts stoichiometric, with each face ending in half of a plane of O, one for each outermost cation. Polarisation is counted from the cubic fluorite's, with every O kept between its two planes of cations.", "method": "Plane-wave PAW DFT in VASP 6.6.1 at 520 eV, with 2 irreducible k-points, Gaussian smearing of 0.15 eV and no spin. For each face the learned potential PET-MAD proposed structures, from a basin-hopping search of the registry and the outermost atoms' places, at one orientation of the electrode. Where it found several low ones, they were ranked by three DFT steps each, in a film of 6 cation planes whose middle was held as in the bulk. The whole stack's atoms and its third cell vector were then relaxed in r²SCAN+rVV10, with PET-MAD proposing the steps. Every other method is a single point on that structure. In that relaxed stack PET-MAD tried 24 places for the atom. PET-MAD can miss a charged form or a better site, so a last start was copied from the ion that DFT found in another of our calculations. After three DFT steps the potential's best starts, and then that one, had 2.68 eV, 2.71 eV and 0.00 eV over the one that was relaxed in r²SCAN+rVV10, as a neutral cell. The defect repeats every 79 Å² (1.3×10¹⁴ cm⁻²), with its nearest image 5.2 Å away. A defect can trade electrons with the electrodes, and a charged one is then a sheet of charge, which can cost more than a dilute one would. The O comes from O₂ at 0 K, with no zero-point energy or correction of the molecule's binding. Where atoms took each other's sites, the defect is given where it ended. The bands' shifts are those of the electrostatic potential at the cations. A barrier is the distance from the Fermi level to the film's band edge, extrapolated to its outermost cations along the straight line of the electrostatic potential at its middle's atoms, whose slope is the field. In a polar (001) fluorite that line is fitted with a tail from each face, which falls to 31% a plane, so its field is the one that the middle would have without the faces' distortions. r²SCAN+rVV10's edges are those of a crystal that repeats the film's middle, on a Γ-centred mesh and without spin–orbit coupling. A layer's offset is null where it lacks a fifth or more of the bulk's anions.", "known_errors": "These energies have no measured values to be checked against. Faces of nearly the same energy can have very different barriers, and the search can miss a lower one. Between HfO₂, Hf₀.₅Zr₀.₅O₂ and ZrO₂ on one electrode, beyond the usual shift between those films, 30% of the barriers differed by over 0.25 eV (14% of their mean), and the worst by 2.5 eV, which can reverse the change on switching. So such a difference may come from the face that was found, and not from the film or electrode.", "numerical_checks": "The relaxation took 9 DFT points, and left a largest force of 0.029 eV/Å. A single point with spin ended with no moment over 0.05 µB.", "doubts": ["Some of these results are doubtful; see the notes after them."], "the_film's_bulk": {"lattice": "stress-free", "atoms_in_its_cell": 12, "that_cell's_r²SCAN+rVV10_edges_A": [5.245, 5.035, 5.057], "angles_deg": [90.0, 90.0, 90.0], "gaps_eV": {"r²SCAN+rVV10": 4.59, "PBEsol": 4.03, "LDA": 3.97, "RPBE": 4.14, "TASK": 5.33, "HSE06": 5.75}, "the_polar_phase's_r²SCAN+rVV10_polarisation_across_the_film_uC_per_cm2": 54.7, "its_PBEsol_optical_permittivity": 5.22}, "the_electrodes": {"crystal": "bcc W", "face": "W(110)", "r²SCAN+rVV10_bulk_a_b_c_A": [3.153, 3.153, 3.153], "principal_strains_to_fit_the_film_percent": [2.1, 0.3], "atomic_planes": 5, "atoms_in_its_first_plane": {"W": 11}}, "energy_to_make_it_eV": {"r²SCAN+rVV10": -1.35, "PBEsol": -1.22, "LDA": -1.62, "RPBE": -0.76, "the_methods_agree_in_sign": "yes", "PBEsol_on_a_finer_k-mesh": -1.21}, "without_the_defect": {"outcome": "It stays polar, with 107% of the bulk's polarisation across its middle.", "r²SCAN+rVV10_barriers_at_the_bottom_and_top_eV": {"for_electrons": [1.56, 2.04], "for_holes": [3.06, 2.58]}, "r²SCAN+rVV10_upward_field_MV_per_cm": 2.7}, "r²SCAN+rVV10_surroundings": {"the_moved_or_added_atom": {"height_above_the_bottom_cation_plane_A": 6.6, "its_nearest_atoms_A": "Hf 2.04; Hf 2.05; Zr 2.09; O 2.35; O 2.50; O 2.52; O 2.64; O 2.74", "Bader_charge_e": -1.29}, "electrons_that_the_electrode's_own_atoms_gain_at_the_bottom_and_top_by_Bader": [-0.4, -0.17], "cation_planes_from_the_bottom": {"height_A": [0.0, 2.45, 4.92, 7.51, 10.05, 12.59, 15.11, 17.6], "cations'_offset_above_their_layer's_anions_A": [null, 0.39, 0.4, 0.37, 0.25, 0.27, 0.27, null], "that_offset_in_the_bulk_A": [0.29, 0.29, 0.29, 0.29, 0.29, 0.29, 0.29, 0.29], "states_at_the_Fermi_level_per_eV_and_cation": [0.082, 0.0038, 0.00027, 2e-05, 5.4e-05, 0.00064, 0.0091, 0.21], "cations'_mean_Bader_charge_e": [2.49, 2.67, 2.67, 2.67, 2.67, 2.67, 2.66, 2.32], "that_offset_without_the_defect_A": [null, 0.29, 0.31, 0.31, 0.31, 0.32, 0.32, null], "the_defect's_shift_of_the_bands_against_the_Fermi_level_eV": [0.31, 0.51, 0.48, 0.37, 0.35, 0.35, 0.21, -0.01]}}, "r²SCAN+rVV10_structure": {"formula": "O97Hf24Zr24W55", "cell_A": [[5.245, 0.0, 0.0], [0.005, 15.105, 0.0], [-0.333, 3.433, 31.851]], "only_these_atoms_are_printed": "those within 4.5 Å of the defect", "atoms_x_y_z_A": "O 4.78 10.67 2.46; O 3.94 13.67 3.62; O 1.26 8.95 3.68; O 3.95 8.50 3.69; O 0.59 11.83 4.48; O 3.11 10.76 4.54; Zr 2.46 12.68 4.72; Hf 5.04 9.99 4.83; Hf 5.08 14.92 4.98; Zr 2.46 7.66 5.00; O 3.94 13.55 6.18; O 1.28 13.83 6.20; O 3.97 8.51 6.24; O 1.40 9.07 6.26; O 4.56 10.92 6.60; Zr 2.94 9.97 7.51; Hf 0.20 7.68 7.52; Hf 5.21 12.59 7.57; O 1.77 11.60 7.99; O 3.77 13.72 8.72; O 1.17 13.94 8.76; O 3.89 8.65 8.82; O 1.19 9.00 8.88; O 4.19 11.29 8.89; Zr 2.56 12.44 9.94; Hf 5.04 9.89 10.21; O 0.81 11.55 10.79"}, "notes_on_the_results": {"doubts": ["Atoms near the defect ended up to 1.2 Å from their sites, so the energy includes their moving, and it may be spread over several sites.", "Atoms of the film over 6 Å from the defect moved by up to 0.4 Å, so the energy includes a change in the film itself."]}, "run_times": ["r²SCAN+rVV10 relaxation of the film's bulk crystal in VASP (12 atoms): 974 s on 32 vCPUs (AMD EPYC).", "r²SCAN+rVV10, PBEsol, LDA, RPBE, TASK band edges of the film's bulk crystal in VASP (12 atoms): 110 s on 32 vCPUs (AMD EPYC).", "HSE06 band edges of the film's bulk crystal in VASP (12 atoms): 2,856 s on 32 vCPUs (AMD EPYC).", "r²SCAN+rVV10 Berry phases and PBEsol optical permittivity of the film's bulk crystal in VASP (12 atoms): 1,084 s on 32 vCPUs (AMD EPYC).", "r²SCAN+rVV10 relaxation of an electrode's bulk crystal in VASP (2 atoms): 181 s on 16 vCPUs (AMD EPYC).", "r²SCAN+rVV10 relaxation and single points of a molecule in VASP (2 atoms): 313 s on 16 vCPUs (AMD EPYC).", "search for an interface's structure with the learned potential PET-MAD, 2 runs (127 atoms): 578 to 656 s each on 32 vCPUs (Intel Xeon).", "first relaxation of a capacitor with the learned potential PET-MAD, 8 runs (163 to 199 atoms): 20 to 67 s each on 8 vCPUs (AMD EPYC).", "r²SCAN+rVV10 relaxation of a capacitor in VASP, with steps from PET-MAD, 12 runs (163 to 200 atoms): 1,349 to 9,057 s each on 32 vCPUs (AMD EPYC, Intel Xeon).", "search for a defect's site with the learned potential PET-MAD (199 atoms): 147 s on 32 vCPUs (Intel Xeon).", "r²SCAN+rVV10 single point of a capacitor in VASP, with Bader charges by critic2, 2 runs (199 to 200 atoms): 1,196 to 2,313 s each on 32 vCPUs (AMD EPYC, Intel Xeon).", "PBEsol, LDA, RPBE single points of a capacitor in VASP, 2 runs (199 to 200 atoms): 1,328 to 1,621 s each on 32 vCPUs (AMD EPYC, Intel Xeon).", "PBEsol single point of a capacitor in VASP, 2 runs (199 to 200 atoms): 1,415 to 2,415 s each on 32 vCPUs (AMD EPYC, Intel Xeon).", "r²SCAN+rVV10 single point of a capacitor with spin in VASP, 2 runs (199 to 200 atoms): 2,469 to 3,234 s each on 32 vCPUs (AMD EPYC).", "tighter r²SCAN+rVV10 single point of a capacitor with spin in VASP (199 atoms): 4,264 s on 32 vCPUs (AMD EPYC).", "TASK single point of a capacitor in VASP (199 atoms): 2,053 s on 32 vCPUs (AMD EPYC).", "r²SCAN+rVV10 band edges and Berry phase of a crystal that repeats the film's middle in VASP (12 atoms): 81 s on 32 vCPUs (AMD EPYC)."]}